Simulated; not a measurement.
{"series": "Single impacts of O on a rearranged form of amorphous Si₃N₄ with NH₂ and NH, along the normal, aimed at point 1 of an evenly scattered sequence", "what_changes": "the impact's energy", "about": "These values are gathered from the members' own records, and the series may have further members that aren't given here. A pair of members is compared in the methods that have both. The methods disagree on it if two put it in opposite orders, each by more than any stated margin, and it's otherwise too close to tell if one is within that margin. Signs are counted likewise. A percentage is null where the mean size is within the margin. Agreement between methods doesn't show that they're right.", "quantities": [{"quantity": "the share of its energy that the projectile takes away, in %", "methods_and_checks": ["Each value is from one trajectory of a neutral atom into a slab at rest, by Born–Oppenheimer dynamics in VASP in the functional that is named. It hasn't been checked against measurements. The periodic cells are small, which can change what leaves and the damage. Such cells were tested against much larger ones with Ar, on a learned potential. Where either cell lost an atom off its top, both lost as many in about 70%. The counts of broken bonds differed by 28% of their mean. Bonds are judged by distance."], "members": [{"member": "5 eV", "note": "In r²SCAN: The O stays, and once relaxed lies 4.0 Å beneath the host's top, bonded to 1 Si and 1 N (1.45 to 1.64 Å). Nothing leaves within 274 fs. Once relaxed, atoms of the slab that have moved by over 1 Å: none. The furthest move is 0.61 Å. Bonds between its remaining atoms that are broken: 1 Si–N. New ones: none. Its own record lists a doubt.", "r²SCAN": 0.0}, {"member": "25 eV", "note": "In r²SCAN: The O stays, and once relaxed lies 4.0 Å beneath the host's top, bonded to 1 Si and 1 N (1.45 to 1.83 Å). Nothing leaves within 273 fs. Once relaxed, atoms of the slab that have moved by over 1 Å: none. The furthest move is 0.57 Å. Bonds between its remaining atoms that are broken: 1 Si–N. New ones: none.", "r²SCAN": 0.0}]}, {"quantity": "the projectile's greatest depth beneath the host's highest atom, in Å", "methods_and_checks": ["Each value is from one trajectory of a neutral atom into a slab at rest, by Born–Oppenheimer dynamics in VASP in the functional that is named. It hasn't been checked against measurements."], "members": [{"member": "5 eV", "note": "Its own record lists a doubt.", "r²SCAN": 4.41}, {"member": "25 eV", "r²SCAN": 4.83}]}, {"quantity": "the greatest kinetic energy of any of the slab's atoms, in eV", "methods_and_checks": ["Each value is from one trajectory of a neutral atom into a slab at rest, by Born–Oppenheimer dynamics in VASP in the functional that is named. It hasn't been checked against measurements."], "members": [{"member": "5 eV", "note": "Its own record lists a doubt.", "r²SCAN": 1.49}, {"member": "25 eV", "r²SCAN": 12.55}]}, {"quantity": "the potential energy at the step with the greatest force on the projectile, in eV", "methods_and_checks": ["Single points in VASP on structures from one r²SCAN trajectory for each member, counted from the slab at rest and the projectile far away. All the methods share those structures, and what an impact leaves is partly chance, so their agreement doesn't make a jump between members a trend. No such energy has been checked against a measurement."], "members": [{"member": "5 eV", "note": "Its own record lists a doubt.", "r²SCAN": 0.88, "r²SCAN+rVV10": 0.76, "PBEsol": 0.02, "RPBE": 1.31}, {"member": "25 eV", "r²SCAN": 11.46, "r²SCAN+rVV10": 11.35, "PBEsol": 10.74, "RPBE": 12.3}], "agreement": {"margin": 0.2, "all methods": {"on_each_member's_sign": {"agree": 1, "disagree": 0, "too_close_to_tell": 1}, "on_each_pair's_order": {"agree": 1, "disagree": 0}}, "r²SCAN+rVV10 against r²SCAN": {"on_each_member's_sign": {"agree": 2, "disagree": 0}, "on_each_pair's_order": {"agree": 1, "disagree": 0}, "mean_difference": -0.115, "mean_absolute_difference_as_percent_of_the_mean_size": 1.9, "mean_absolute_difference_in_changes_between_members_as_percent_of_their_mean_size": 0.1}, "PBEsol against r²SCAN": {"on_each_member's_sign": {"agree": 1, "disagree": 0, "too_close_to_tell": 1}, "on_each_pair's_order": {"agree": 1, "disagree": 0}, "mean_difference": -0.79, "mean_absolute_difference_as_percent_of_the_mean_size": 12.8, "mean_absolute_difference_in_changes_between_members_as_percent_of_their_mean_size": 1.3}, "RPBE against r²SCAN": {"on_each_member's_sign": {"agree": 2, "disagree": 0}, "on_each_pair's_order": {"agree": 1, "disagree": 0}, "mean_difference": 0.635, "mean_absolute_difference_as_percent_of_the_mean_size": 10.3, "mean_absolute_difference_in_changes_between_members_as_percent_of_their_mean_size": 3.9}}}, {"quantity": "the lasting energy of the relaxed slab and of all that left it, in eV", "methods_and_checks": ["Single points in VASP on structures from one r²SCAN trajectory for each member, counted from the slab at rest and the projectile far away. All the methods share those structures, and what an impact leaves is partly chance, so their agreement doesn't make a jump between members a trend. No such energy has been checked against a measurement. The periodic cells are small, which can change what leaves and the damage. Such cells were tested against much larger ones with Ar, on a learned potential. Where either cell lost an atom off its top, both lost as many in about 70%. The counts of broken bonds differed by 28% of their mean. Bonds are judged by distance."], "members": [{"member": "5 eV", "note": "Its own record lists a doubt.", "r²SCAN": -1.46, "r²SCAN+rVV10": -1.56, "PBEsol": -2.21, "RPBE": -1.05}, {"member": "25 eV", "r²SCAN": -1.55, "r²SCAN+rVV10": -1.69, "PBEsol": -2.46, "RPBE": -1.38}], "agreement": {"margin": 0.3, "all methods": {"on_each_member's_sign": {"agree": 2, "disagree": 0}, "on_each_pair's_order": {"agree": 0, "disagree": 0, "too_close_to_tell": 1}}, "r²SCAN+rVV10 against r²SCAN": {"on_each_member's_sign": {"agree": 2, "disagree": 0}, "on_each_pair's_order": {"agree": 0, "disagree": 0, "too_close_to_tell": 1}, "mean_difference": -0.12, "mean_absolute_difference_as_percent_of_the_mean_size": 8.0, "mean_absolute_difference_in_changes_between_members_as_percent_of_their_mean_size": null}, "PBEsol against r²SCAN": {"on_each_member's_sign": {"agree": 2, "disagree": 0}, "on_each_pair's_order": {"agree": 0, "disagree": 0, "too_close_to_tell": 1}, "mean_difference": -0.83, "mean_absolute_difference_as_percent_of_the_mean_size": 55.1, "mean_absolute_difference_in_changes_between_members_as_percent_of_their_mean_size": null}, "RPBE against r²SCAN": {"on_each_member's_sign": {"agree": 2, "disagree": 0}, "on_each_pair's_order": {"agree": 0, "disagree": 0, "too_close_to_tell": 1}, "mean_difference": 0.29, "mean_absolute_difference_as_percent_of_the_mean_size": 19.3, "mean_absolute_difference_in_changes_between_members_as_percent_of_their_mean_size": null}}}]}